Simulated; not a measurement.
{"property": "segregation of a dopant, solute or vacancy to a planar fault", "host": "BN", "host_structure": "zinc-blende", "fault": "coherent twin boundary on (1 1 1)", "guest": "Ti on a site of B, at a charge of +1", "series": ["Guests on sites of B at the coherent twin boundary on (1 1 1) in zinc-blende BN"], "definition": "A segregation energy is that of the cell with the guest at a site, less that with it at the reference, 7.6 Å from the fault's middle. A negative one means that the fault binds the guest. The twin is a rotated one, which keeps the crystal's polarity. The cell has a uniform background of opposite charge, and no free carriers. The record is for this charge alone, which needn't be the stable one. The fault is polar: in r²SCAN an electron's potential energy steps by +0.04 eV across it, as the height rises towards the cation face. So a positive guest lies 0.040 eV higher anywhere below the fault, until free carriers screen the step. Its energies are shifted to count from the crystal on the other side, with the repeated cell's own field taken out. Every method takes r²SCAN's step, so they agree more than they otherwise would.", "method": "r²SCAN, with plane waves and PAW, in a fixed periodic cell of 384 sites, in which the faults lie 17 Å apart and the guest 8.8 Å from its images. The learned potential PET-MAD, which knows no charge, relaxed 24 starts, with the guest or its neighbours pushed off each site. r²SCAN relaxed every atom, from each ideal site, shaken and without symmetry. The plane waves faded out smoothly about a cutoff of 510 eV, with Gaussian smearing of 0.01 eV, and energies are taken to zero width. The k-mesh was 3×3×1, shifted off Γ. The DFT code's search for lower electronic states ran on each final structure, and included magnetic ones. HSE06 and PBEsol repeated the main sites as single points on r²SCAN's structures, at 480 and 480 eV. The structures were scaled by 0.999 for PBEsol, which brings the pure host to that functional's own volume. There is no spin–orbit coupling, and no vibration or temperature. Neighbours are listed out to 1.91 Å, or to 1.22 times the nearest one's distance if that is more.", "known_errors": "No segregation energy has been checked against a measurement. Wider or longer cells moved ten guests' energies by 0.003 eV (3%) on average, and at most by 0.019. A search with about three times the starts, and harder shakes, changed one of 32 cases drawn at random by over 0.01 eV: an interstitial H, by 0.08. None of those guests had a lone pair.", "segregation_energy_on_the_site_nearest_the_fault's_middle_eV": {"r2SCAN": -0.057, "HSE06": -0.052, "PBEsol": -0.038}, "agreement": "The methods agree on the sign. They span 0.019, or 39% of their mean size.", "lowest_site_near_the_fault": {"height_ang": 1.31, "segregation_energy_eV": {"r2SCAN": -0.394, "HSE06": -0.386, "PBEsol": -0.363}}, "sites": [{"height_ang": -0.79, "segregation_energy_eV": {"r2SCAN": -0.057, "HSE06": -0.052, "PBEsol": -0.038}, "r2SCAN": {"without_the_guest": {"stacking": "hexagonal", "neighbours_ang": "3 N at 1.564, 1 N at 1.576", "bader_charge_e": 2.26}, "neighbours_ang": "1 N at 1.802, 3 N at 1.814", "move_off_the_site_ang": 0.04, "bader_charge_e": 1.99, "gap_on_a_mesh_that_misses_the_band_edges_eV": 2.0}}, {"height_ang": 1.31, "segregation_energy_eV": {"r2SCAN": -0.394, "HSE06": -0.386, "PBEsol": -0.363}, "r2SCAN": {"without_the_guest": {"stacking": "cubic", "neighbours_ang": "4 N at 1.564", "bader_charge_e": 2.27}, "neighbours_ang": "3 N at 1.811, 1 N at 1.842", "move_off_the_site_ang": 0.08, "bader_charge_e": 2.0, "gap_on_a_mesh_that_misses_the_band_edges_eV": 1.95}}, {"height_ang": -2.88, "segregation_energy_eV": {"r2SCAN": 0.07}, "r2SCAN": {"without_the_guest": {"stacking": "cubic", "neighbours_ang": "4 N at 1.563", "bader_charge_e": 2.26}, "neighbours_ang": "4 N at 1.807", "move_off_the_site_ang": 0.02, "bader_charge_e": 1.98, "gap_on_a_mesh_that_misses_the_band_edges_eV": 2.04}}, {"height_ang": 3.39, "segregation_energy_eV": {"r2SCAN": -0.007}, "r2SCAN": {"without_the_guest": {"stacking": "cubic", "neighbours_ang": "4 N at 1.563", "bader_charge_e": 2.26}, "neighbours_ang": "4 N at 1.809", "move_off_the_site_ang": 0.02, "bader_charge_e": 1.98, "gap_on_a_mesh_that_misses_the_band_edges_eV": 2.04}}, {"height_ang": -7.04, "segregation_energy_eV": {"r2SCAN": 0.041}, "r2SCAN": {"without_the_guest": {"stacking": "cubic", "neighbours_ang": "4 N at 1.563", "bader_charge_e": 2.26}, "neighbours_ang": "4 N at 1.808", "move_off_the_site_ang": 0.03, "bader_charge_e": 1.98, "gap_on_a_mesh_that_misses_the_band_edges_eV": 2.06}}, {"height_ang": 7.56, "role": "the reference", "stands_at_eV": 0.0, "r2SCAN": {"without_the_guest": {"stacking": "cubic", "neighbours_ang": "4 N at 1.563", "bader_charge_e": 2.26}, "neighbours_ang": "4 N at 1.808", "move_off_the_site_ang": 0.03, "bader_charge_e": 1.98, "gap_on_a_mesh_that_misses_the_band_edges_eV": 2.06}}], "clean_fault_r2SCAN": {"energy_mJ_per_m2": 93.8, "expansion_along_the_normal_ang": 0.019, "volume_for_each_site_ang3": 5.89}, "perfect_crystal_r2SCAN": {"space_group": "F-43m (216)", "unstrained_cell_to_which_the_indices_refer": {"a_ang": 3.61, "b_ang": 3.61, "c_ang": 3.61, "alpha": 90.0, "beta": 90.0, "gamma": 90.0}, "bulk_modulus_at_fixed_shape_and_sites_GPa": 391, "unstrained_gap_eV": 5.0}, "structures_r2SCAN": {"about": "The atoms are those nearest the guest, in Å from it, with z along the fault's normal.", "cell_ang": [[7.657, -4.421, 0.0], [0.0, 8.842, 0.0], [0.0, 0.0, 33.382]], "at_a_height_of_-0.79_ang": ["Ti 0.000 0.000 0.000", "N 0.000 0.000 1.802", "N -1.469 0.848 -0.644", "N 0.000 -1.696 -0.644", "N 1.468 0.848 -0.644", "B 1.321 2.261 -0.038", "B 2.619 0.014 -0.038", "B -1.297 -2.275 -0.038", "B 1.297 -2.275 -0.038", "B -2.619 0.014 -0.038", "B -1.321 2.261 -0.038", "B -1.311 0.757 2.149", "B 0.000 -1.514 2.149", "B 1.311 0.757 2.149", "B -1.315 0.759 -2.189", "B 0.000 -1.519 -2.189", "B 1.315 0.759 -2.189"], "at_the_reference": ["Ti 0.000 0.000 0.000", "N 0.000 0.000 1.807", "N 1.470 0.849 -0.625", "N 0.000 -1.698 -0.625", "N -1.470 0.849 -0.625", "B 1.317 2.264 -0.020", "B 2.619 0.009 -0.020", "B -1.302 -2.272 -0.020", "B 1.302 -2.272 -0.020", "B -2.619 0.009 -0.020", "B -1.317 2.264 -0.020", "B -1.307 -0.754 2.149", "B 1.307 -0.754 2.149", "B 0.000 1.509 2.149", "B 1.316 0.760 -2.171", "B 0.000 -1.520 -2.171", "B -1.316 0.760 -2.171"]}, "run_times": ["r²SCAN relaxation of the perfect crystal, in the DFT code (2 atoms): 6 s on 8 vCPUs (AMD EPYC).", "r²SCAN relaxation of a fault, with single points of it and of the perfect crystal, in the DFT code, 2 runs (32 to 68 atoms): 139 to 460 s each on 16 vCPUs (Intel Xeon).", "a search of a guest's sites and forms on the learned potential PET-MAD (384 atoms): 574 s on 16 vCPUs (AMD EPYC).", "r²SCAN runs of the wide cell without a guest, in the DFT code, 2 runs (384 atoms): 41 to 224 s each on 16 vCPUs (AMD EPYC, Intel Xeon).", "r²SCAN relaxation and single point of a guest at one site, in the DFT code, 6 runs (384 atoms): 569 to 1,204 s each on 16 vCPUs (AMD EPYC, Intel Xeon).", "HSE06 single points on r²SCAN's structures, in the DFT code (384 atoms): 128 s on one H100.", "PBEsol search for the perfect crystal's volume, in the DFT code (2 atoms): 4 s on 8 vCPUs (AMD EPYC).", "PBEsol single points on r²SCAN's structures, in the DFT code, 3 runs (384 atoms): 347 to 461 s each on 16 vCPUs (AMD EPYC, AMD EPYC 9755)."]}